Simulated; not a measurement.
{"material": "C2/c Bi₂Se₃O₁₀(100) on Pnma GdAlO₃(001)", "family": "junctions of semiconductors and insulators", "design": {"substrate": "GdAlO3", "film": "Bi2Se3O10", "fit": 1}, "method": "One abrupt interface between two stoichiometric slabs in vacuum, at 0 K, with the film strained to the substrate. Indices are on the axes of each space group's standard setting. Each crystal was relaxed beforehand in r²SCAN+rVV10 in VASP. The learned potential PET-MAD ranked its faces and endings, and with D3 chose the arrangement, and but for magnetic metals and some other magnets set the film's thinning and inner displacements and each slab's far face, which DFT holds as they are. r²SCAN+rVV10 in our DFT code (PAW, 480 eV, dipole correction) relaxed up to 6 Å on each side of the interface, and the same atoms of each slab alone, for up to three pairs of endings. The values are those of the pair with the highest work of separation less the cost of its two cuts, which is the potential's less what the bare slabs gain in DFT. Band edges are those of the unstrained bulk crystals in HSE06, plus any spin–orbit shift, lined up by the atoms' potentials in each slab's middle, and followed to the interface along any field there. The spin–orbit shifts of Bi₂Se₃O₁₀ are HSE06's own, on that build. They're how far the whole zone's edges move, against the mean potential, when the coupling is turned on. The spin–orbit shifts of GdAlO₃ are from r²SCAN in VASP.", "check_against_measurements": {"summary": "The valence offsets were compared with published measurements on 103 pairs, whatever face was measured, and the conduction offsets on 40, many of them derived from measured gaps. They were 0.91 and 0.93 eV off (root mean square). Half of the valence offsets were within 0.38 eV, but 19 missed by over 1 eV, and the worst by 3.9 eV. Sorted afterwards, those with a face that is said to be made neutral by a partly filled plane, or with a warning of a field, did no better than predicting no change, and those with a gap of over 6 eV were about 1.2 eV off. The work and the dipole are unchecked. About a fifth of the library was added after this comparison: most of its magnets, ordered alloys and semimetals, every crystal of over 24 atoms, and those with Pr, Nd or a noble gas.", "properties": {"valence offset": {"bar": "missed, with a mean error in a change of 0.92 eV, against a bar of 0.35 and 1.76 for predicting no change", "least_change_taken_as_resolved": "0.95 eV"}, "conduction offset": {"bar": "missed, with a mean error in a change of 0.70 eV, against a bar of 0.35 and 1.42 for predicting no change", "least_change_taken_as_resolved": "0.95 eV"}}}, "known_limit": "Where our DFT code holds a lanthanide's 4f shell in the core, it uses pslibrary's PAW files with an added f projector. That projector was set by agreement with VASP, so a repeat in VASP isn't wholly independent. Our DFT code often warns that a k-mesh, which is shifted off Γ, lacks the crystal's symmetry. For 107 bulk crystals with that warning, the HSE06 gaps were within 0.1 eV of VASP's. Its effect on the slabs is untested.", "warnings": ["The 4f electrons of Gd are held in the core, as for a trivalent atom, by pslibrary's PAW files with an added f projector that was set by agreement with VASP.", "Only those faces of Bi₂Se₃O₁₀ that have small cells were tried, so it may have one of lower energy.", "Nothing tests how far the two crystals would react in time, or whether this interface could be grown. Other faces, endings or oxygen contents can give very different values."], "caution": "Some of these results are doubtful; see the notes after them.", "substrate": {"formula": "GdAlO3", "space_group": "Pnma", "lattice_lengths_A": [5.278, 7.403, 5.214], "face": "(001)", "cells_in_the_ending": 1, "outer_planes_before_relaxing": "O₂, O at 0.7 Å, Gd₂Al₂ at 1.1 Å, O at 1.5 Å", "on_the_relaxed_bare_face": "each element's outermost atom lies at a depth of 0.0 Å for O, 0.8 Å for Gd and 1.0 Å for Al", "hse06_gap_eV": 6.84, "r2scan_rvv10_gap_without_spin_orbit_coupling_eV": 5.81, "spin_orbit_coupling_included": true, "bare_ionisation_energy_eV": 7.66, "bare_electron_affinity_eV": 0.83}, "film": {"formula": "Bi2Se3O10", "space_group": "C2/c", "lattice_lengths_A": [15.754, 7.417, 8.029], "face": "(100)", "cells_in_the_ending": 1, "outer_planes_before_relaxing": "O, SeO at 1.2 Å, O at 1.6 Å, O at 2.7 Å (the cut goes through a plane of Se₂O₄, and leaves it partly filled, with SeO₂)", "on_the_relaxed_bare_face": "each element's outermost atom lies at a depth of 0.0 Å for O, 0.9 Å for Se and 3.4 Å for Bi", "note": "The lattice lengths are the unstrained crystal's, and the bare levels the strained film's.", "hse06_gap_eV": 4.45, "r2scan_rvv10_gap_without_spin_orbit_coupling_eV": 3.95, "spin_orbit_coupling_included": true, "bare_ionisation_energy_eV": 9.28, "bare_electron_affinity_eV": 4.83}, "fit": "2 cells of Bi₂Se₃O₁₀(100) on 3 of GdAlO₃(001), with [010] along [010], in 117.2 Å² and 390 atoms; the film is strained by −0.2% and −1.4% in the plane and +1.0% along its normal", "values": {"valence_offset_eV": -0.55, "conduction_offset_eV": -2.93, "work_of_separation_J_per_m2": 0.82, "shortest_distance_across_A": 1.81, "interface_dipole_eV": 1.07, "alignment": "staggered (type II), with the lower conduction edge in Bi₂Se₃O₁₀ and the higher valence edge in GdAlO₃"}, "standard_errors": {}, "definitions": {"valence_offset_eV": "The film's valence edge less the substrate's.", "conduction_offset_eV": "The film's conduction edge less the substrate's.", "work_of_separation_J_per_m2": "The energy to part the interface into two relaxed slabs, with the film still strained.", "shortest_distance_across_A": "The shortest distance between an atom of the substrate and one of the film.", "interface_dipole_eV": "How far joining raises the film's levels against the substrate's, from where a common vacuum level puts them."}, "search": ["the learned potential PET-MAD, with D3's dispersion, relaxed 48 placings of 2 pairs of endings, and has a work of separation of 0.95 J/m² for this one", "GdAlO₃ ends, before relaxing and in one cell of its face, in O₂, O at 0.7 Å, Gd₂Al₂ at 1.1 Å, O at 1.5 Å", "Bi₂Se₃O₁₀ ends, before relaxing and in one cell of its face, in O, SeO at 1.2 Å, O at 1.6 Å, O at 2.7 Å (the cut goes through a plane of Se₂O₄, and leaves it partly filled, with SeO₂)", "the potential has no spin, and was given Y in place of Gd"], "other_endings": ["in the same DFT with GdAlO₃ ending in O, O at 0.4 Å, O at 1.1 Å, Gd₂Al₂ at 1.5 Å (the cut goes through a plane of O₂, and leaves it partly filled, with O), which ranks 0.20 J/m² behind: valence offset −0.18 eV, conduction offset −2.57 eV, dipole +0.99 eV and work of separation 0.76 J/m², with a bare ionisation energy of 8.11 eV for GdAlO₃ and Se–O nearest across (its joined cell's furthest atom, of O, moved 2.56 Å; less sure, for a rearranged joined cell and a rearranged bare slab)"], "bonding": "shortest distance across 1.81 Å (Se–O, the film's atom first); contacts within 1.17 times their covalent radii and 0.7 Å of both atoms' shortest: Se–O 1.7 per nm² at 1.81–1.95 Å, O–Al 0.9 per nm² at 1.93 Å, O–Gd 5.1 per nm² at 2.36–3.03 Å", "structure": {"cell_A": [[0.0, 7.403, 0.0], [-15.834, 0.0, 0.0], [0.0, 0.0, 56.0]], "symbols": "O O O Gd Al Al Gd O O O O O O Gd Al Al Gd O O O O O O Gd Al Al Gd O O O O O O Gd Al Al Gd O O O O O O Gd Al Al Gd O O O O O O Gd Al Al Gd O O O O O O Gd Al Al Gd O O O O O O Gd Al Al Gd O O O O O O Gd Al Al Gd O O O O O O Gd Al Al Gd O O O O O O Gd Al Al Gd O O O O O O Gd Al Al Gd O O O O O O Gd Al Al Gd O O O O O O Gd Al Al Gd O O O O O O Gd Al Al Gd O O O O O O Gd Al Al Gd O O O O O O Gd Al Al Gd O O O O O O Gd Al Al Gd O O O O O O Gd Al Al Gd O O O O O O Gd Al Al Gd O O O O O O Gd Al Al Gd O O O O O Se O O Se Se O O Bi Bi O O O O O O O O Bi Bi O O Se Se O O O O Se Se O O O O Se Se O O Bi Bi O O O O O O O O Bi Bi O O Se Se O O O O Se Se O O O O Se Se O O Bi Bi O O O O O O O O Bi Bi O O Se Se O O Se O O O O Se O O Se Se O O Bi Bi O O O O O O O O Bi Bi O O Se Se O O O O Se Se O O O O Se Se O O Bi Bi O O O O O O O O Bi Bi O O Se Se O O O O Se Se O O O O Se Se O O Bi Bi O O O O O O O O Bi Bi O O Se Se O O Se O O", "substrate_atoms": 210, "positions_from_the_learned_potential_A": [[-8.86, 3.58, 7.31], [-8.86, 0.13, 7.31], [-10.56, 5.55, 7.86], [-7.83, 1.85, 8.15], [-10.42, 7.35, 8.28], [-10.42, 3.75, 8.28], [-8.15, 5.55, 8.11], [-5.49, 1.85, 8.36], [-6.8, 3.98, 9.24], [-6.8, 7.12, 9.25], [-9.49, 3.98, 9.83], [-9.49, 7.12, 9.83], [-8.07, 1.85, 10.36], [-5.56, 5.55, 10.72], [-7.92, 0.0, 10.79], [-7.92, 3.7, 10.79], [-10.33, 1.85, 10.86], [-7.79, 5.55, 11.22], [-6.39, 3.37, 11.88], [-6.39, 0.33, 11.88], [-9.01, 3.38, 12.32], [-9.01, 0.32, 12.32], [-10.47, 5.55, 12.99], [-7.7, 1.85, 13.34], [-10.56, 0.0, 13.39], [-10.56, 3.7, 13.39], [-8.13, 5.55, 13.44], [-5.36, 1.85, 13.78], [-6.79, 4.0, 14.5], [-6.79, 7.1, 14.5], [-9.43, 4.0, 14.87], [-9.43, 7.1, 14.87], [-8.0, 1.85, 15.6], [-5.49, 5.55, 15.94], [-7.92, 0.0, 15.99], [-7.92, 3.7, 15.99], [-10.34, 1.85, 16.04], [-7.84, 5.55, 16.39], [-6.41, 3.4, 17.11], [-6.41, 0.3, 17.11], [-9.05, 3.4, 17.48], [-9.05, 0.3, 17.48], [-10.47, 5.55, 18.2], [-7.7, 1.85, 18.55], [-10.56, 0.0, 18.6], [-10.56, 3.7, 18.6], [-8.13, 5.55, 18.65], [-5.36, 1.85, 19.0], [-6.82, 4.03, 19.65], [-6.83, 7.07, 19.64], [-9.42, 4.03, 20.09], [-9.42, 7.07, 20.09], [-8.04, 1.85, 20.76], [-5.56, 5.55, 21.11], [-7.94, 0.01, 21.21], [-7.92, 3.7, 21.21], [-10.28, 1.9, 21.32], [-7.81, 5.56, 21.67], [-6.31, 3.46, 22.12], [-6.32, 0.25, 22.09], [-8.99, 3.4, 22.76], [-9.02, 0.35, 22.79], [-10.44, 5.61, 23.44], [-7.7, 1.85, 24.02], [-10.76, 0.07, 23.6], [-10.75, 3.73, 23.69], [-8.1, 5.48, 23.91], [-5.35, 1.82, 24.04], [-6.87, 3.86, 24.71], [-6.96, 7.19, 24.66], [-3.58, 3.58, 7.31], [-3.58, 0.13, 7.31], [-5.28, 5.55, 7.86], [-2.56, 1.85, 8.15], [-5.14, 7.35, 8.28], [-5.14, 3.75, 8.28], [-2.87, 5.55, 8.11], [-0.22, 1.85, 8.36], [-1.52, 3.98, 9.24], [-1.52, 7.12, 9.25], [-4.21, 3.98, 9.83], [-4.21, 7.12, 9.83], [-2.79, 1.85, 10.36], [-0.28, 5.55, 10.72], [-2.64, 0.0, 10.79], [-2.64, 3.7, 10.79], [-5.05, 1.85, 10.86], [-2.51, 5.55, 11.22], [-1.12, 3.37, 11.88], [-1.12, 0.33, 11.88], [-3.73, 3.38, 12.32], [-3.73, 0.32, 12.32], [-5.2, 5.55, 12.99], [-2.42, 1.85, 13.34], [-5.28, 0.0, 13.39], [-5.28, 3.7, 13.39], [-2.85, 5.55, 13.44], [-0.08, 1.85, 13.78], [-1.51, 4.0, 14.5], [-1.51, 7.1, 14.5], [-4.15, 4.0, 14.87], [-4.15, 7.1, 14.87], [-2.72, 1.85, 15.6], [-0.22, 5.55, 15.94], [-2.64, 0.0, 15.99], [-2.64, 3.7, 15.99], [-5.06, 1.85, 16.04], [-2.56, 5.55, 16.39], [-1.13, 3.4, 17.11], [-1.13, 0.3, 17.11], [-3.77, 3.4, 17.48], [-3.77, 0.3, 17.48], [-5.2, 5.55, 18.2], [-2.42, 1.85, 18.55], [-5.28, 0.0, 18.6], [-5.28, 3.7, 18.6], [-2.85, 5.55, 18.65], [-0.08, 1.85, 19.0], [-1.55, 4.01, 19.65], [-1.55, 7.09, 19.64], [-4.15, 4.03, 20.11], [-4.15, 7.07, 20.11], [-2.77, 1.85, 20.78], [-0.2, 5.55, 21.12], [-2.62, 7.4, 21.18], [-2.62, 3.7, 21.21], [-5.0, 1.86, 21.28], [-2.45, 5.55, 21.62], [-1.02, 3.4, 22.15], [-1.02, 0.3, 22.13], [-3.71, 3.41, 22.8], [-3.71, 0.25, 22.78], [-5.09, 5.56, 23.51], [-2.4, 1.76, 23.91], [-5.47, 0.01, 23.66], [-5.41, 3.66, 23.68], [-2.84, 5.64, 23.83], [-15.77, 1.86, 24.2], [-1.58, 3.86, 24.54], [-1.58, 7.21, 24.63], [-14.14, 3.58, 7.31], [-14.14, 0.13, 7.31], [-0.0, 5.55, 7.86], [-13.11, 1.85, 8.15], [-15.69, 7.35, 8.28], [-15.69, 3.75, 8.28], [-13.42, 5.55, 8.11], [-10.77, 1.85, 8.36], [-12.08, 3.98, 9.24], [-12.08, 7.12, 9.25], [-14.77, 3.98, 9.83], [-14.77, 7.12, 9.83], [-13.34, 1.85, 10.36], [-10.84, 5.55, 10.72], [-13.19, 0.0, 10.79], [-13.19, 3.7, 10.79], [-15.61, 1.85, 10.86], [-13.07, 5.55, 11.22], [-11.67, 3.37, 11.88], [-11.67, 0.33, 11.88], [-14.29, 3.38, 12.32], [-14.29, 0.32, 12.32], [-15.75, 5.55, 12.99], [-12.98, 1.85, 13.34], [0.0, 0.0, 13.39], [0.0, 3.7, 13.39], [-13.41, 5.55, 13.44], [-10.64, 1.85, 13.78], [-12.07, 4.0, 14.5], [-12.07, 7.1, 14.5], [-14.7, 4.0, 14.87], [-14.7, 7.1, 14.87], [-13.28, 1.85, 15.6], [-10.77, 5.55, 15.94], [-13.2, 0.0, 15.99], [-13.2, 3.7, 15.99], [-15.62, 1.85, 16.04], [-13.11, 5.55, 16.39], [-11.69, 3.4, 17.11], [-11.69, 0.3, 17.11], [-14.33, 3.4, 17.48], [-14.33, 0.3, 17.48], [-15.75, 5.55, 18.2], [-12.98, 1.85, 18.55], [0.0, 0.0, 18.6], [0.0, 3.7, 18.6], [-13.41, 5.55, 18.65], [-10.64, 1.85, 19.0], [-12.13, 4.01, 19.61], [-12.14, 7.09, 19.6], [-14.73, 4.0, 20.1], [-14.74, 7.11, 20.11], [-13.28, 1.85, 20.74], [-10.8, 5.56, 21.09], [-13.18, 0.02, 21.17], [-13.16, 3.69, 21.19], [-15.5, 1.85, 21.24], [-13.14, 5.56, 21.52], [-11.56, 3.59, 22.06], [-11.58, 0.18, 22.02], [-14.24, 3.35, 22.73], [-14.25, 0.32, 22.79], [-15.54, 5.53, 23.52], [-13.1, 1.86, 24.36], [-0.08, 0.03, 23.66], [-15.83, 3.64, 23.61], [-13.24, 5.6, 23.73], [-10.83, 1.88, 23.89], [-12.35, 3.9, 24.65], [-12.21, 7.25, 24.69], [-12.46, 6.25, 48.69], [-14.21, 0.95, 48.3], [-12.83, 0.2, 47.9], [-11.53, 1.24, 47.7], [-12.93, 7.21, 46.21], [-11.85, 4.03, 46.36], [-15.72, 2.81, 46.31], [-13.49, 4.41, 46.12], [-9.38, 2.27, 46.49], [-14.74, 6.14, 45.41], [-10.85, 0.83, 45.51], [-10.96, 5.17, 45.47], [-15.01, 1.63, 45.29], [-0.1, 4.07, 45.08], [-11.83, 2.76, 45.13], [-8.78, 6.48, 43.84], [-12.66, 0.72, 43.64], [-13.66, 5.65, 43.63], [-9.61, 1.59, 43.58], [-9.95, 4.54, 43.51], [-14.0, 2.49, 43.44], [-11.21, 6.28, 42.79], [-15.16, 0.78, 42.64], [-12.81, 6.76, 42.59], [-8.91, 0.4, 42.64], [-11.81, 3.64, 42.17], [-15.77, 3.51, 42.15], [-9.27, 5.35, 41.04], [-13.3, 1.91, 41.04], [-0.02, 4.42, 40.77], [-11.91, 2.75, 40.78], [-10.58, 1.81, 40.51], [-14.47, 5.25, 40.51], [-8.04, 3.52, 39.38], [-11.99, 3.66, 39.4], [-14.86, 0.42, 38.97], [-10.9, 6.71, 38.95], [-8.58, 0.86, 38.96], [-12.55, 6.38, 38.88], [-9.83, 2.51, 38.08], [-13.78, 4.65, 38.09], [-14.14, 1.6, 37.97], [-10.15, 5.51, 37.99], [-10.96, 0.59, 37.72], [-14.98, 6.55, 37.75], [-11.87, 2.86, 36.48], [-15.78, 4.32, 36.45], [-8.7, 1.85, 36.23], [-12.69, 5.34, 36.22], [-13.01, 0.94, 36.12], [-9.06, 6.21, 36.11], [-14.26, 2.6, 35.25], [-10.28, 4.49, 35.32], [-0.06, 3.04, 35.24], [-11.94, 4.14, 35.25], [-14.81, 7.34, 34.83], [-10.85, 7.21, 34.81], [-12.27, 1.65, 33.7], [-8.38, 5.62, 33.7], [-10.94, 0.72, 33.43], [-14.9, 6.45, 33.44], [-13.58, 5.51, 33.17], [-9.55, 1.55, 33.17], [-11.03, 7.22, 32.04], [-14.98, 7.36, 32.06], [-9.95, 4.07, 31.63], [-13.93, 2.99, 31.61], [-11.55, 4.57, 31.57], [-15.59, 2.69, 31.54], [-12.84, 6.23, 30.77], [-8.84, 0.94, 30.79], [-9.16, 5.19, 30.54], [-13.24, 1.75, 30.63], [-13.91, 4.26, 30.38], [-10.18, 2.72, 30.54], [-14.66, 6.81, 28.93], [-11.11, 0.56, 29.08], [-11.8, 5.48, 28.8], [-15.83, 1.79, 28.89], [-7.99, 4.73, 28.82], [-12.12, 2.53, 28.84], [-9.38, 6.31, 27.92], [-13.64, 1.47, 27.5], [-11.04, 6.67, 27.85], [-15.11, 0.66, 27.82], [-9.78, 3.39, 27.92], [-11.44, 2.08, 26.54], [-9.94, 2.75, 26.4], [-8.8, 1.62, 26.06], [-9.75, 4.02, 25.35], [-4.54, 6.25, 48.69], [-6.29, 0.95, 48.3], [-4.92, 0.2, 47.9], [-3.61, 1.24, 47.7], [-5.01, 7.21, 46.21], [-3.94, 4.03, 46.36], [-7.81, 2.81, 46.31], [-5.57, 4.41, 46.12], [-1.46, 2.27, 46.49], [-6.82, 6.14, 45.41], [-2.93, 0.83, 45.51], [-3.04, 5.17, 45.47], [-7.09, 1.63, 45.29], [-8.02, 4.07, 45.08], [-3.91, 2.76, 45.13], [-0.86, 6.48, 43.84], [-4.74, 0.72, 43.64], [-5.75, 5.65, 43.63], [-1.7, 1.59, 43.58], [-2.03, 4.54, 43.51], [-6.08, 2.49, 43.44], [-3.29, 6.28, 42.79], [-7.24, 0.78, 42.64], [-4.89, 6.76, 42.59], [-0.99, 0.4, 42.64], [-3.89, 3.64, 42.17], [-7.86, 3.51, 42.15], [-1.36, 5.35, 41.04], [-5.38, 1.91, 41.04], [-7.94, 4.42, 40.77], [-3.99, 2.75, 40.78], [-2.66, 1.81, 40.51], [-6.55, 5.25, 40.51], [-0.12, 3.52, 39.38], [-4.07, 3.66, 39.4], [-6.95, 0.42, 38.97], [-2.98, 6.71, 38.95], [-0.66, 0.86, 38.96], [-4.64, 6.38, 38.88], [-1.91, 2.51, 38.08], [-5.87, 4.65, 38.09], [-6.22, 1.6, 37.97], [-2.23, 5.51, 37.99], [-3.04, 0.59, 37.72], [-7.06, 6.55, 37.75], [-3.95, 2.86, 36.48], [-7.86, 4.32, 36.45], [-0.78, 1.85, 36.23], [-4.77, 5.34, 36.22], [-5.09, 0.94, 36.12], [-1.14, 6.21, 36.11], [-6.34, 2.6, 35.25], [-2.37, 4.49, 35.32], [-7.97, 3.04, 35.24], [-4.02, 4.14, 35.25], [-6.89, 7.34, 34.83], [-2.93, 7.21, 34.81], [-4.35, 1.65, 33.7], [-0.46, 5.62, 33.7], [-3.02, 0.72, 33.43], [-6.99, 6.45, 33.44], [-5.66, 5.51, 33.17], [-1.63, 1.55, 33.17], [-3.12, 7.22, 32.04], [-7.07, 7.36, 32.06], [-2.16, 4.16, 31.71], [-6.04, 3.09, 31.64], [-3.79, 4.54, 31.42], [-7.68, 2.65, 31.55], [-4.95, 6.34, 30.78], [-0.96, 0.95, 30.79], [-1.34, 5.26, 30.74], [-5.25, 1.89, 30.73], [-6.16, 4.37, 30.39], [-2.27, 2.77, 30.62], [-6.87, 6.69, 29.12], [-3.01, 0.79, 29.16], [-3.95, 5.8, 28.82], [-7.72, 1.74, 28.93], [-0.23, 4.66, 28.83], [-4.01, 2.71, 28.98], [-1.41, 6.47, 28.2], [-5.39, 1.14, 27.84], [-3.03, 6.91, 27.92], [-6.97, 0.59, 27.9], [-2.1, 3.71, 28.12], [-2.57, 2.26, 26.16], [-1.92, 3.8, 26.34], [-0.28, 4.2, 26.55], [-3.11, 4.96, 26.11]], "relaxed_positions_A": [[-8.86, 3.58, 7.31], [-8.86, 0.13, 7.31], [-10.56, 5.55, 7.86], [-7.83, 1.85, 8.15], [-10.42, 7.35, 8.28], [-10.42, 3.75, 8.28], [-8.15, 5.55, 8.11], [-5.49, 1.85, 8.36], [-6.8, 3.98, 9.24], [-6.8, 7.12, 9.25], [-9.49, 3.98, 9.83], [-9.49, 7.12, 9.83], [-8.07, 1.85, 10.36], [-5.56, 5.55, 10.72], [-7.92, 0.0, 10.79], [-7.92, 3.7, 10.79], [-10.33, 1.85, 10.86], [-7.79, 5.55, 11.22], [-6.39, 3.37, 11.88], [-6.39, 0.33, 11.88], [-9.01, 3.38, 12.32], [-9.01, 0.32, 12.32], [-10.47, 5.55, 12.99], [-7.7, 1.85, 13.34], [-10.56, 0.0, 13.39], [-10.56, 3.7, 13.39], [-8.13, 5.55, 13.44], [-5.36, 1.85, 13.78], [-6.79, 4.0, 14.5], [-6.79, 7.1, 14.5], [-9.43, 4.0, 14.87], [-9.43, 7.1, 14.87], [-8.0, 1.85, 15.6], [-5.49, 5.55, 15.94], [-7.92, 0.0, 15.99], [-7.92, 3.7, 15.99], [-10.34, 1.85, 16.04], [-7.84, 5.55, 16.39], [-6.41, 3.4, 17.11], [-6.41, 0.3, 17.11], [-9.05, 3.4, 17.48], [-9.05, 0.3, 17.48], [-10.47, 5.55, 18.2], [-7.7, 1.85, 18.55], [-10.56, 0.0, 18.6], [-10.56, 3.7, 18.6], [-8.13, 5.55, 18.65], [-5.36, 1.85, 19.0], [-6.79, 4.02, 19.72], [-6.79, 7.09, 19.71], [-9.42, 4.02, 20.1], [-9.41, 7.11, 20.1], [-8.01, 1.86, 20.82], [-5.51, 5.55, 21.16], [-7.94, 0.01, 21.25], [-7.92, 3.7, 21.25], [-10.3, 1.9, 21.24], [-7.82, 5.57, 21.69], [-6.36, 3.44, 22.24], [-6.38, 0.29, 22.22], [-9.04, 3.43, 22.76], [-9.09, 0.35, 22.81], [-10.47, 5.63, 23.51], [-7.71, 1.83, 24.03], [-10.74, 0.06, 23.7], [-10.72, 3.79, 23.76], [-8.06, 5.45, 23.97], [-5.16, 1.8, 24.16], [-6.84, 3.81, 24.8], [-6.93, 7.2, 24.76], [-3.58, 3.58, 7.31], [-3.58, 0.13, 7.31], [-5.28, 5.55, 7.86], [-2.56, 1.85, 8.15], [-5.14, 7.35, 8.28], [-5.14, 3.75, 8.28], [-2.87, 5.55, 8.11], [-0.22, 1.85, 8.36], [-1.52, 3.98, 9.24], [-1.52, 7.12, 9.25], [-4.21, 3.98, 9.83], [-4.21, 7.12, 9.83], [-2.79, 1.85, 10.36], [-0.28, 5.55, 10.72], [-2.64, 0.0, 10.79], [-2.64, 3.7, 10.79], [-5.05, 1.85, 10.86], [-2.51, 5.55, 11.22], [-1.12, 3.37, 11.88], [-1.12, 0.33, 11.88], [-3.73, 3.38, 12.32], [-3.73, 0.32, 12.32], [-5.2, 5.55, 12.99], [-2.42, 1.85, 13.34], [-5.28, 0.0, 13.39], [-5.28, 3.7, 13.39], [-2.85, 5.55, 13.44], [-0.08, 1.85, 13.78], [-1.51, 4.0, 14.5], [-1.51, 7.1, 14.5], [-4.15, 4.0, 14.87], [-4.15, 7.1, 14.87], [-2.72, 1.85, 15.6], [-0.22, 5.55, 15.94], [-2.64, 0.0, 15.99], [-2.64, 3.7, 15.99], [-5.06, 1.85, 16.04], [-2.56, 5.55, 16.39], [-1.13, 3.4, 17.11], [-1.13, 0.3, 17.11], [-3.77, 3.4, 17.48], [-3.77, 0.3, 17.48], [-5.2, 5.55, 18.2], [-2.42, 1.85, 18.55], [-5.28, 0.0, 18.6], [-5.28, 3.7, 18.6], [-2.85, 5.55, 18.65], [-0.08, 1.85, 19.0], [-1.51, 3.99, 19.71], [-1.51, 7.11, 19.69], [-4.14, 4.0, 20.11], [-4.14, 7.1, 20.1], [-2.76, 1.85, 20.84], [-0.18, 5.55, 21.17], [-2.62, 7.4, 21.19], [-2.63, 3.69, 21.23], [-5.05, 1.86, 21.24], [-2.49, 5.54, 21.59], [-1.07, 3.41, 22.25], [-1.08, 0.29, 22.23], [-3.76, 3.47, 22.78], [-3.77, 0.17, 22.76], [-5.1, 5.55, 23.62], [-2.66, 1.74, 24.0], [-5.46, -0.01, 23.73], [-5.39, 3.65, 23.75], [-2.79, 5.62, 23.83], [-15.65, 1.86, 24.37], [-1.64, 3.76, 24.65], [-1.65, 7.27, 24.73], [-14.14, 3.58, 7.31], [-14.14, 0.13, 7.31], [-0.0, 5.55, 7.86], [-13.11, 1.85, 8.15], [-15.69, 7.35, 8.28], [-15.69, 3.75, 8.28], [-13.42, 5.55, 8.11], [-10.77, 1.85, 8.36], [-12.08, 3.98, 9.24], [-12.08, 7.12, 9.25], [-14.77, 3.98, 9.83], [-14.77, 7.12, 9.83], [-13.34, 1.85, 10.36], [-10.84, 5.55, 10.72], [-13.19, 0.0, 10.79], [-13.19, 3.7, 10.79], [-15.61, 1.85, 10.86], [-13.07, 5.55, 11.22], [-11.67, 3.37, 11.88], [-11.67, 0.33, 11.88], [-14.29, 3.38, 12.32], [-14.29, 0.32, 12.32], [-15.75, 5.55, 12.99], [-12.98, 1.85, 13.34], [0.0, 0.0, 13.39], [0.0, 3.7, 13.39], [-13.41, 5.55, 13.44], [-10.64, 1.85, 13.78], [-12.07, 4.0, 14.5], [-12.07, 7.1, 14.5], [-14.7, 4.0, 14.87], [-14.7, 7.1, 14.87], [-13.28, 1.85, 15.6], [-10.77, 5.55, 15.94], [-13.2, 0.0, 15.99], [-13.2, 3.7, 15.99], [-15.62, 1.85, 16.04], [-13.11, 5.55, 16.39], [-11.69, 3.4, 17.11], [-11.69, 0.3, 17.11], [-14.33, 3.4, 17.48], [-14.33, 0.3, 17.48], [-15.75, 5.55, 18.2], [-12.98, 1.85, 18.55], [0.0, 0.0, 18.6], [0.0, 3.7, 18.6], [-13.41, 5.55, 18.65], [-10.64, 1.85, 19.0], [-12.08, 4.0, 19.7], [-12.08, 7.1, 19.69], [-14.71, 4.0, 20.11], [-14.71, 7.12, 20.12], [-13.3, 1.86, 20.8], [-10.78, 5.57, 21.14], [-13.19, 0.05, 21.23], [-13.17, 3.68, 21.24], [-15.56, 1.85, 21.23], [-13.12, 5.57, 21.59], [-11.6, 3.5, 22.21], [-11.64, 0.31, 22.19], [-14.29, 3.4, 22.77], [-14.32, 0.28, 22.82], [-15.63, 5.52, 23.66], [-13.25, 1.85, 24.45], [-0.14, 0.07, 23.75], [-15.87, 3.61, 23.7], [-13.28, 5.58, 23.8], [-10.5, 1.93, 24.36], [-12.32, 3.86, 24.74], [-12.21, 7.29, 24.75], [-12.52, 6.15, 48.68], [-14.28, 0.85, 48.29], [-12.9, 0.1, 47.9], [-11.59, 1.14, 47.7], [-12.99, 7.11, 46.2], [-11.92, 3.93, 46.36], [-15.79, 2.71, 46.31], [-13.55, 4.31, 46.12], [-9.45, 2.16, 46.48], [-14.81, 6.04, 45.41], [-10.92, 0.73, 45.5], [-11.02, 5.07, 45.46], [-15.08, 1.53, 45.29], [-0.16, 3.97, 45.08], [-11.89, 2.66, 45.13], [-8.84, 6.38, 43.83], [-12.72, 0.62, 43.64], [-13.73, 5.55, 43.62], [-9.68, 1.49, 43.58], [-10.01, 4.44, 43.51], [-14.06, 2.39, 43.43], [-11.27, 6.18, 42.79], [-15.23, 0.68, 42.64], [-12.87, 6.65, 42.59], [-8.97, 0.3, 42.64], [-11.87, 3.54, 42.16], [-15.84, 3.41, 42.14], [-9.34, 5.25, 41.04], [-13.36, 1.81, 41.04], [-0.09, 4.32, 40.76], [-11.97, 2.65, 40.77], [-10.64, 1.7, 40.5], [-14.53, 5.15, 40.5], [-8.1, 3.42, 39.38], [-12.05, 3.56, 39.4], [-14.93, 0.32, 38.97], [-10.96, 6.61, 38.95], [-8.65, 0.76, 38.95], [-12.62, 6.28, 38.88], [-9.89, 2.41, 38.08], [-13.85, 4.55, 38.09], [-14.2, 1.5, 37.97], [-10.22, 5.41, 37.98], [-11.02, 0.49, 37.72], [-15.04, 6.45, 37.75], [-11.93, 2.76, 36.48], [-15.84, 4.22, 36.44], [-8.76, 1.75, 36.23], [-12.76, 5.24, 36.21], [-13.08, 0.84, 36.12], [-9.12, 6.11, 36.11], [-14.32, 2.5, 35.25], [-10.35, 4.38, 35.32], [-0.12, 2.94, 35.23], [-12.0, 4.04, 35.25], [-14.87, 7.24, 34.82], [-10.92, 7.11, 34.8], [-12.34, 1.55, 33.7], [-8.44, 5.52, 33.7], [-11.0, 0.62, 33.42], [-14.97, 6.35, 33.43], [-13.64, 5.41, 33.16], [-9.61, 1.45, 33.16], [-11.1, 7.12, 32.04], [-15.05, 7.26, 32.06], [-10.01, 3.97, 31.59], [-13.97, 2.9, 31.58], [-11.6, 4.48, 31.57], [-15.65, 2.61, 31.55], [-12.9, 6.16, 30.74], [-8.86, 0.84, 30.73], [-9.25, 5.06, 30.47], [-13.3, 1.68, 30.61], [-13.98, 4.2, 30.39], [-10.23, 2.62, 30.5], [-14.67, 6.78, 28.89], [-11.2, 0.44, 29.07], [-11.87, 5.38, 28.79], [-15.9, 1.75, 28.89], [-8.24, 4.54, 28.65], [-12.06, 2.49, 28.73], [-9.47, 6.24, 27.89], [-13.76, 1.48, 27.42], [-11.14, 6.59, 27.83], [-15.18, 0.63, 27.8], [-9.94, 3.24, 27.79], [-11.54, 1.88, 26.59], [-10.06, 2.55, 26.16], [-8.74, 1.56, 26.15], [-9.72, 4.03, 25.39], [-4.61, 6.15, 48.68], [-6.36, 0.85, 48.29], [-4.98, 0.1, 47.9], [-3.68, 1.14, 47.7], [-5.08, 7.11, 46.2], [-4.0, 3.93, 46.36], [-7.87, 2.71, 46.31], [-5.63, 4.31, 46.12], [-1.53, 2.16, 46.48], [-6.89, 6.04, 45.41], [-3.0, 0.73, 45.5], [-3.1, 5.07, 45.46], [-7.16, 1.53, 45.29], [-8.08, 3.97, 45.08], [-3.97, 2.66, 45.13], [-0.92, 6.38, 43.83], [-4.8, 0.62, 43.64], [-5.81, 5.55, 43.62], [-1.76, 1.49, 43.58], [-2.1, 4.44, 43.51], [-6.14, 2.39, 43.43], [-3.36, 6.18, 42.79], [-7.31, 0.68, 42.64], [-4.96, 6.65, 42.59], [-1.05, 0.3, 42.64], [-3.96, 3.54, 42.16], [-7.92, 3.41, 42.14], [-1.42, 5.25, 41.04], [-5.45, 1.81, 41.04], [-8.0, 4.32, 40.76], [-4.05, 2.65, 40.77], [-2.73, 1.7, 40.5], [-6.61, 5.15, 40.5], [-0.18, 3.42, 39.38], [-4.14, 3.56, 39.4], [-7.01, 0.32, 38.97], [-3.04, 6.61, 38.95], [-0.73, 0.76, 38.95], [-4.7, 6.28, 38.88], [-1.97, 2.41, 38.08], [-5.93, 4.55, 38.09], [-6.29, 1.5, 37.97], [-2.3, 5.41, 37.98], [-3.11, 0.49, 37.72], [-7.13, 6.45, 37.75], [-4.01, 2.76, 36.48], [-7.92, 4.22, 36.44], [-0.85, 1.75, 36.23], [-4.84, 5.24, 36.21], [-5.16, 0.84, 36.12], [-1.21, 6.11, 36.11], [-6.4, 2.5, 35.25], [-2.43, 4.38, 35.32], [-8.04, 2.94, 35.23], [-4.09, 4.04, 35.25], [-6.95, 7.24, 34.82], [-3.0, 7.11, 34.8], [-4.42, 1.55, 33.7], [-0.53, 5.52, 33.7], [-3.08, 0.62, 33.42], [-7.05, 6.35, 33.43], [-5.72, 5.41, 33.16], [-1.69, 1.45, 33.16], [-3.18, 7.12, 32.04], [-7.13, 7.26, 32.06], [-2.27, 4.07, 31.72], [-6.1, 3.02, 31.58], [-3.89, 4.46, 31.36], [-7.74, 2.54, 31.57], [-5.07, 6.25, 30.68], [-1.02, 0.9, 30.77], [-1.4, 5.17, 30.79], [-5.31, 1.81, 30.69], [-6.26, 4.27, 30.33], [-2.36, 2.68, 30.64], [-6.97, 6.59, 29.11], [-3.06, 0.72, 29.17], [-4.02, 5.75, 28.78], [-7.77, 1.66, 28.92], [-0.26, 4.63, 28.88], [-4.07, 2.62, 28.92], [-1.45, 6.44, 28.26], [-5.44, 1.03, 27.83], [-3.06, 6.86, 27.91], [-7.03, 0.48, 27.89], [-2.13, 3.7, 28.2], [-2.73, 2.27, 26.3], [-1.96, 3.76, 26.42], [-0.3, 4.12, 26.63], [-3.08, 4.99, 26.19]], "largest_force_eV_per_A": 0.037}, "notes_on_the_results": {"warnings": ["Bi₂Se₃O₁₀'s bare levels, and so the dipole, are those of its partly filled plane, and may be far from a real surface's. So may the line-up, where the crystals hardly bond.", "The joined cell has rearranged, moving an atom of O in Bi₂Se₃O₁₀ by 2.6 Å, and another search could end elsewhere.", "Alone, the slab of Bi₂Se₃O₁₀ has rearranged, moving an atom of O by 2.5 Å, much as in the joined cell. Its bare levels are that slab's, and the work is measured against it.", "The comparison with measurements had no search of the whole zone, and took every spin–orbit shift from r²SCAN, so it doesn't test how the edges of Bi₂Se₃O₁₀ are found here."]}, "run_times": ["structure search with the learned potential PET-MAD and D3 (390 atoms): 2,674 s on 16 vCPUs (AMD EPYC).", "r²SCAN+rVV10 potentials and edges of a bulk crystal in our DFT code (20 atoms): 5 s on 16 vCPUs (AMD EPYC).", "HSE06 band edges of a bulk crystal in our DFT code (20 atoms): 28 s on 16 vCPUs (AMD EPYC).", "r²SCAN+rVV10 potentials and edges of a bulk crystal in our DFT code (30 atoms): 12 s on 16 vCPUs (AMD EPYC).", "HSE06 band edges of a bulk crystal in our DFT code (30 atoms): 10 s on 60 vCPUs (AMD EPYC).", "r²SCAN+rVV10 relaxation of a slab in our DFT code, 5 runs (390 atoms): 2,465 to 4,871 s each on 60 vCPUs (Intel Xeon).", "r²SCAN+rVV10 single point of a slab in our DFT code, 2 runs (390 atoms): 2,175 to 2,896 s each on 60 vCPUs (Intel Xeon).", "r²SCAN+rVV10 relaxation of a slab in our DFT code, 2 runs (210 atoms): 3,232 to 3,929 s each on 16 vCPUs (Intel Xeon).", "r²SCAN+rVV10 single point of a slab in our DFT code, 2 runs (210 atoms): 972 to 1,231 s each on 16 vCPUs (Intel Xeon).", "r²SCAN+rVV10 relaxation of a slab in our DFT code (180 atoms): 329 s on 16 vCPUs (Intel Xeon).", "r²SCAN+rVV10 single point of a slab in our DFT code (180 atoms): 455 s on 16 vCPUs (Intel Xeon).", "HSE06 band edges of GdAlO₃, at listed points and over the zone, in our DFT code (20 atoms): 33 s on 16 vCPUs (Intel Xeon).", "HSE06 band edges of Bi₂Se₃O₁₀, at listed points and over the zone, in our DFT code (30 atoms): 31 s on 16 vCPUs (Intel Xeon).", "HSE06 band edges of Bi₂Se₃O₁₀ over the zone, without and with spin–orbit coupling, each started from r²SCAN, in our DFT code (30 atoms): 659 s on 16 vCPUs (Intel Xeon)."]}